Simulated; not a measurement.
{"series": "Ordered monolayers: R–PO(OH)₂ → RPO₃H* + H*; bare GaN(10-10); 4.06 molecules per nm²", "what_changes": "the tail", "about": "These values are gathered from the members' own records, and the series may have further members that aren't given here. A pair of members is compared in the methods that have both. The methods disagree on it if two put it in opposite orders, each by more than any stated margin, and it's otherwise too close to tell if one is within that margin. Signs are counted likewise. A percentage is null where the mean size is within the margin. Agreement between methods doesn't show that they're right.", "quantities": [{"quantity": "the energy of the equation, per molecule, in eV", "members": [{"member": "R = ethyl", "note": "Protons moved as it relaxed. In each cell the molecules have given 3 to the face, where by the equation they give 2. The values are of the relaxed structure.", "rev-vdW-DF2": -4.41, "r²SCAN+rVV10": -4.77, "optB88-vdW": -4.64, "BEEF-vdW": -4.03}, {"member": "R = butyl", "note": "Protons moved as it relaxed. In each cell the molecules have given 3 to the face, where by the equation they give 2. The values are of the relaxed structure.", "rev-vdW-DF2": -4.54, "r²SCAN+rVV10": -4.89, "optB88-vdW": -4.83, "BEEF-vdW": -4.18}, {"member": "R = pentafluorophenyl", "note": "Protons moved as it relaxed. In each cell the molecules have given 3 to the face, where by the equation they give 2. The values are of the relaxed structure.", "rev-vdW-DF2": -4.56, "r²SCAN+rVV10": -5.03, "optB88-vdW": -4.94, "BEEF-vdW": -4.07}, {"member": "R = phenyl", "note": "Protons moved as it relaxed. In each cell the molecules have given 3 to the face, where by the equation they give 2. The values are of the relaxed structure.", "rev-vdW-DF2": -4.54, "r²SCAN+rVV10": -4.92, "optB88-vdW": -4.85, "BEEF-vdW": -4.15}, {"member": "R = benzyl", "note": "Protons moved as it relaxed. In each cell the molecules have given 3 to the face, where by the equation they give 2. The values are of the relaxed structure.", "rev-vdW-DF2": -4.58, "r²SCAN+rVV10": -4.95, "optB88-vdW": -4.91, "BEEF-vdW": -4.16}, {"member": "R = octyl", "note": "Protons moved as it relaxed. In each cell the molecules have given 3 to the face, where by the equation they give 2. The values are of the relaxed structure.", "rev-vdW-DF2": -4.84, "r²SCAN+rVV10": -5.2, "optB88-vdW": -5.29, "BEEF-vdW": -4.41}, {"member": "R = 11-aminoundecyl", "note": "Protons moved as it relaxed. In each cell the molecules have given 3 to the face, where by the equation they give 2. The values are of the relaxed structure.", "rev-vdW-DF2": -5.22, "r²SCAN+rVV10": -5.58, "optB88-vdW": -5.8, "BEEF-vdW": -4.71}, {"member": "R = 11-hydroxyundecyl", "note": "Protons moved as it relaxed. In each cell the molecules have given 3 to the face, where by the equation they give 2. The values are of the relaxed structure.", "rev-vdW-DF2": -5.19, "r²SCAN+rVV10": -5.56, "optB88-vdW": -5.76, "BEEF-vdW": -4.68}, {"member": "R = undec-10-enyl", "note": "Protons moved as it relaxed. In each cell the molecules have given 3 to the face, where by the equation they give 2. The values are of the relaxed structure.", "rev-vdW-DF2": -5.06, "r²SCAN+rVV10": -5.42, "optB88-vdW": -5.6, "BEEF-vdW": -4.61}, {"member": "R = undecyl", "note": "Protons moved as it relaxed. In each cell the molecules have given 3 to the face, where by the equation they give 2. The values are of the relaxed structure.", "rev-vdW-DF2": -5.1, "r²SCAN+rVV10": -5.45, "optB88-vdW": -5.64, "BEEF-vdW": -4.62}, {"member": "R = 12,12,12-trifluorododecyl", "note": "Protons moved as it relaxed. In each cell the molecules have given 3 to the face, where by the equation they give 2. The values are of the relaxed structure.", "rev-vdW-DF2": -5.17, "r²SCAN+rVV10": -5.54, "optB88-vdW": -5.79, "BEEF-vdW": -4.71}, {"member": "R = biphenyl-4-yl", "note": "Protons moved as it relaxed. In each cell the molecules have given 3 to the face, where by the equation they give 2. The values are of the relaxed structure.", "rev-vdW-DF2": -4.92, "r²SCAN+rVV10": -5.32, "optB88-vdW": -5.37, "BEEF-vdW": -4.44}, {"member": "R = dodecyl", "note": "Protons moved as it relaxed. In each cell the molecules have given 3 to the face, where by the equation they give 2. The values are of the relaxed structure.", "rev-vdW-DF2": -5.18, "r²SCAN+rVV10": -5.53, "optB88-vdW": -5.76, "BEEF-vdW": -4.7}, {"member": "R = octadecyl", "note": "Protons moved as it relaxed. In each cell the molecules have given 3 to the face, where by the equation they give 2. The values are of the relaxed structure.", "rev-vdW-DF2": -5.63, "r²SCAN+rVV10": -6.01, "optB88-vdW": -6.43, "BEEF-vdW": -4.94}], "agreement": {"margin": 0.1, "r²SCAN+rVV10 against rev-vdW-DF2": {"on_each_member's_sign": {"agree": 14, "disagree": 0}, "on_each_pair's_order": {"agree": 73, "disagree": 0, "too_close_to_tell": 18}, "mean_difference": -0.374, "mean_absolute_difference_as_percent_of_the_mean_size": 7.6, "mean_absolute_difference_in_changes_between_members_as_percent_of_their_mean_size": 7.0}, "optB88-vdW against rev-vdW-DF2": {"on_each_member's_sign": {"agree": 14, "disagree": 0}, "on_each_pair's_order": {"agree": 74, "disagree": 0, "too_close_to_tell": 17}, "mean_difference": -0.476, "mean_absolute_difference_as_percent_of_the_mean_size": 9.7, "mean_absolute_difference_in_changes_between_members_as_percent_of_their_mean_size": 44.2}, "BEEF-vdW against rev-vdW-DF2": {"on_each_member's_sign": {"agree": 14, "disagree": 0}, "on_each_pair's_order": {"agree": 68, "disagree": 0, "too_close_to_tell": 23}, "mean_difference": 0.466, "mean_absolute_difference_as_percent_of_the_mean_size": 9.5, "mean_absolute_difference_in_changes_between_members_as_percent_of_their_mean_size": 20.5}}}, {"quantity": "the change of work function, in eV"}]}